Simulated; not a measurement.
{"property": "energy of a planar fault in a random alloy", "host": "Cu", "host_structure": "fcc", "alloy": "Cu(1−x)Ga(x) at x = 0.083", "fault": "midpoint of the slip by 1/6[1 1 -2] on (1 1 1)", "series": ["The midpoint of the slip by 1/6[1 1 -2] on (1 1 1) in fcc Cu(1−x)Ga(x)", "The midpoint of the slip by 1/6[1 1 -2] on (1 1 1) in fcc Cu with a guest on a twelfth of the sites of Cu"], "definition": "The energy is the excess over the same cell before it slips, for each unit of area. The midpoint lies at or near the top of the slip's barrier. It's the mean over six planes, each slipped in turn, with no atoms changing places, and so with no segregation. The alloy is taken as random, in the host's structure, and needn't be stable so.", "method": "r²SCAN, with plane waves and PAW, in a leaning periodic cell of 72 atoms with no vacuum, and one fault in its 12 Å. The cell is a special quasirandom one of our own making, with as many guests in each plane, annealed so that their pairs, and the changes in those on slipping, are near a random alloy's. Its volume and atoms were relaxed. After each slip the atoms and the cell's height relaxed again, with each atomic plane's centre held sideways. The plane waves faded out smoothly about a cutoff of 450 eV, with Gaussian smearing of 0.2 eV, and energies are taken to zero width. It was relaxed on 3×3×2 k-points, and its energy is on 6×6×4. The DFT code's search for lower electronic states ran on each final structure, on the coarser mesh, and included magnetic ones. PBEsol and RPBE repeated every slip as single points on r²SCAN's structures, at 360 and 360 eV. The structures were scaled by 0.997 for PBEsol and 1.027 for RPBE, which brings the pure host to that functional's own volume. There is no spin–orbit coupling, and no vibration or temperature. r²SCAN took 3 such cells, from different seeds, and the energy is their mean. The other methods took the first alone, and add r²SCAN's change from that to the mean. The details below are the first's.", "known_errors": "The energy of slip hasn't been checked against measurements. Denser k-meshes moved three metallic alloys' energies by about 2 mJ/m² or less, which is up to a third of a small one. Six pure metals in this short cell were within 3 mJ/m² of their own records, which is 16% for Ag. Dilute cells from different seeds can be alike, and then understate the error. ", "fault_energy_mJ_per_m2": {"r2SCAN": 156, "PBEsol": 158, "RPBE": 128}, "agreement": "The methods agree on the sign. They span 30, or 20% of their mean size.", "by_cell_r2SCAN_mJ_per_m2": [156, 155, 156], "by_slip_mJ_per_m2": {"r2SCAN": [156, 157, 131, 171, 167, 153], "PBEsol": [158, 159, 133, 173, 169, 156], "RPBE": [129, 129, 109, 140, 136, 126]}, "standard_deviation_of_single_slips_r2SCAN_mJ_per_m2": 13.8, "at_the_fault_r2SCAN": {"on_the_coarser_mesh_mJ_per_m2": 157, "expansion_along_the_normal_ang": 0.05, "bonds_across_a_plane": {"Cu–Cu": {"count": 21.0, "mean_ang": 2.504}, "Cu–Ga": {"count": 4.2, "mean_ang": 2.549}, "Ga–Ga": {"count": 0.2, "mean_ang": 2.64}}}, "before_the_slip_r2SCAN": {"a_ang": 3.601, "a_over_the_host's": 1.0071, "bonds_in_the_cell": {"Cu–Cu": {"count": 362.0, "mean_ang": 2.543}, "Cu–Ga": {"count": 68.0, "mean_ang": 2.558}, "Ga–Ga": {"count": 2.0, "mean_ang": 2.705}}, "mean_bader_charges_e": {"Cu": -0.02, "Ga": 0.25}, "cell_ang": [[7.639, -4.41, 0.0], [0.0, 8.821, 0.0], [0.0, 0.0, 12.475]], "atoms_ang": ["Cu 1.261 0.736 1.059", "Cu 2.539 2.944 1.045", "Cu 3.805 0.747 1.055", "Cu 5.079 2.948 1.031", "Ga 6.361 0.737 1.043", "Cu 0.001 7.351 1.046", "Cu 1.280 5.140 1.037", "Cu 2.533 -1.481 1.047", "Cu 3.793 5.132 1.002", "Cu 5.077 -1.473 1.026", "Cu 6.371 -3.685 1.025", "Cu 0.005 2.929 1.045", "Cu 2.540 1.469 3.115", "Cu 3.802 3.653 3.118", "Cu 5.082 1.471 3.136", "Cu 6.369 3.654 3.117", "Cu 0.005 5.881 3.136", "Cu 1.270 -0.737 3.116", "Cu 2.522 5.876 3.117", "Cu 3.802 -0.726 3.113", "Ga 5.050 -2.973 3.053", "Cu 6.364 -0.736 3.132", "Cu 0.005 1.462 3.120", "Cu 1.276 3.674 3.118", "Cu 0.011 -0.026 5.185", "Cu 1.305 2.219 5.179", "Cu 2.572 -0.010 5.164", "Cu 3.833 2.212 5.193", "Cu 5.094 0.021 5.208", "Cu 6.370 2.203 5.202", "Cu 0.019 4.432 5.207", "Cu 1.283 6.610 5.192", "Cu 2.553 4.415 5.202", "Cu 3.819 -2.204 5.198", "Cu 5.097 4.400 5.203", "Ga 6.404 -2.181 5.254", "Ga 1.331 0.707 7.226", "Cu 2.572 2.961 7.268", "Cu 3.853 0.739 7.274", "Cu 5.101 2.939 7.276", "Cu 6.376 0.743 7.284", "Cu 0.001 7.326 7.269", "Cu 1.284 5.149 7.278", "Cu 2.567 -1.493 7.270", "Cu 3.824 5.142 7.280", "Cu 5.091 -1.463 7.291", "Cu 6.362 -3.695 7.294", "Cu 0.030 2.966 7.308", "Cu 2.554 1.492 9.348", "Cu 3.822 3.682 9.351", "Cu 5.094 1.480 9.345", "Cu 6.350 3.660 9.363", "Cu -0.001 5.881 9.352", "Cu 1.263 -0.751 9.347", "Cu 2.545 5.877 9.346", "Cu 3.821 -0.735 9.348", "Cu 5.062 -2.938 9.358", "Cu 6.350 -0.707 9.359", "Ga -0.051 1.500 9.415", "Cu 1.285 3.701 9.370", "Cu -0.017 -0.015 11.456", "Cu 1.271 2.224 11.461", "Ga 2.548 -0.002 11.448", "Cu 3.819 2.226 11.424", "Cu 5.094 0.003 11.419", "Cu 6.361 2.211 11.420", "Cu 0.003 4.413 11.431", "Cu 1.268 6.600 11.424", "Cu 2.544 4.412 11.427", "Cu 3.818 -2.219 11.426", "Cu 5.083 4.409 11.434", "Cu 6.342 -2.199 11.460"]}, "run_times": ["r²SCAN relaxation of the perfect crystal, in the DFT code (1 atoms): 12 s on 8 vCPUs (AMD EPYC).", "r²SCAN relaxation and single point of the perfect alloy, in the DFT code, 3 runs (72 atoms): 678 to 723 s each on 16 vCPUs (AMD EPYC).", "r²SCAN relaxation and single point of the alloy, slipped on one plane, in the DFT code, 18 runs (72 atoms): 482 to 760 s each on 16 vCPUs (AMD EPYC).", "PBEsol search for the perfect crystal's volume, in the DFT code (1 atoms): 4 s on 8 vCPUs (AMD EPYC).", "PBEsol single points on r²SCAN's structures, in the DFT code, 7 runs (72 atoms): 170 to 197 s each on 16 vCPUs (AMD EPYC).", "RPBE search for the perfect crystal's volume, in the DFT code (1 atoms): 6 s on 8 vCPUs (AMD EPYC).", "RPBE single points on r²SCAN's structures, in the DFT code, 7 runs (72 atoms): 161 to 220 s each on 16 vCPUs (AMD EPYC)."]}